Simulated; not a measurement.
{"material": "amorphous Si₈₀Y₁₅Al₅ oxynitride with 23% N", "family": "silicate, aluminate and oxynitride glasses", "design": {"Al": 5, "Mg": 0, "Sr": 0, "La": 0, "Y": 15, "Sc": 0, "Ta": 0, "Ti": 0, "nitrogen": 23}, "nominal_atomic_percent": {"Si": 29.59, "Y": 5.55, "Al": 1.85, "O": 48.52, "N": 14.49}, "method": "One small cell of this glass, which a learned potential quenched from the melt. r²SCAN in the DFT code relaxed the atoms without spin, in a cell whose volume the potential had set, and HSE06 was run on the result. A gap lies between a cell's highest filled and lowest empty levels at Γ, so tail and defect states count. The formation energy is from the elements' crystals and O₂ and N₂ molecules, with no correction. The quench is many orders of magnitude faster than any real melt's, and the glass has no hydrogen or pores, so a deposited film may be denser or lighter. This composition may crystallise, unmix or lose nitrogen when it is really melted.", "check_against_measurements": "None of these values has been checked against measurements.", "atoms_in_the_cell": {"Al": 1, "N": 11, "O": 39, "Si": 24, "Y": 4}, "shows_crystalline_order": false, "formation_energy_ev_per_atom": -2.557, "r2scan_gap_ev": 3.612, "hse06_gap_ev": 4.542, "relaxation": {"converged": true, "steps": 12, "energy_change_ev": -0.207, "largest_force_left_ev_per_angstrom": 0.039}, "structure_from_the_learned_potential": {"cubic_cell_side_angstrom": 10.201, "positions_angstrom": {"Al": [[7.1, 2.497, 3.465]], "N": [[2.95, 1.389, 8.388], [4.036, 5.395, 3.997], [8.165, 8.509, 3.393], [7.32, 8.806, 1.079], [7.56, 2.328, 5.296], [0.069, 3.951, 5.488], [2.152, 9.653, 10.199], [9.238, 6.729, 5.152], [9.891, 10.007, 1.693], [5.025, 8.878, 9.473], [7.123, 7.403, 6.983]], "O": [[6.692, 3.467, 0.027], [3.075, 7.127, 9.657], [5.006, 2.236, 6.464], [0.592, 3.529, 8.183], [10.091, 1.431, 4.582], [1.366, 2.305, 0.207], [2.187, 3.765, 3.092], [8.491, 6.289, 1.686], [2.876, 8.957, 7.733], [2.271, 4.704, 9.729], [5.918, 3.787, 3.228], [6.643, 5.711, 4.801], [6.109, 6.589, 2.513], [3.579, 1.376, 1.155], [7.969, 5.124, 7.029], [2.109, 0.531, 5.862], [6.091, 5.644, 8.876], [0.521, 0.081, 7.908], [1.296, 6.144, 3.952], [8.889, 1.886, 10.123], [6.452, 0.885, 10.123], [0.297, 7.391, 0.396], [2.491, 6.182, 1.783], [7.244, 2.19, 7.986], [4.527, 3.551, 8.668], [8.772, 9.24, 6.047], [7.654, 1.066, 2.569], [3.497, 9.162, 2.555], [8.776, 3.289, 3.329], [6.477, 0.068, 6.579], [4.65, 1.299, 3.534], [0.544, 9.062, 4.349], [4.549, 5.051, 0.608], [1.318, 5.68, 6.591], [2.725, 3.372, 6.575], [8.582, 6.426, 9.247], [10.049, 4.596, 0.384], [2.015, 0.888, 3.268], [7.726, 9.335, 8.68]], "Si": [[6.639, 1.711, 6.565], [0.981, 3.773, 9.717], [6.445, 9.467, 9.917], [7.417, 6.176, 8.182], [2.558, 5.341, 3.225], [3.136, 5.8, 0.322], [0.372, 5.681, 5.217], [9.229, 8.406, 4.722], [8.279, 9.797, 2.2], [1.198, 4.048, 6.786], [2.581, 1.099, 10.093], [1.139, 0.404, 4.575], [7.728, 6.235, 5.832], [3.832, 2.598, 7.596], [2.056, 0.135, 7.478], [7.476, 9.067, 7.049], [5.641, 5.406, 3.556], [3.407, 8.702, 9.299], [7.438, 7.454, 2.177], [3.59, 0.547, 2.597], [9.171, 2.795, 4.873], [5.492, 4.384, 9.666], [7.387, 2.099, 9.615], [9.457, 6.159, 0.391]], "Y": [[1.538, 8.452, 1.994], [9.958, 2.046, 1.882], [3.869, 3.088, 4.369], [9.858, 9.507, 9.678]]}}, "structure_relaxed_by_dft": {"cubic_cell_side_angstrom": 10.201, "positions_angstrom": {"Al": [[6.883, 2.301, 3.465]], "N": [[2.976, 1.404, 8.427], [4.032, 5.389, 4.022], [8.259, 8.459, 3.348], [7.381, 8.764, 1.053], [7.515, 2.228, 5.28], [10.182, 3.949, 5.484], [2.19, 9.668, 10.19], [9.256, 6.757, 5.226], [9.948, 10.035, 1.641], [5.048, 8.865, 9.459], [7.126, 7.412, 7.0]], "O": [[6.587, 3.436, 0.031], [3.037, 7.159, 9.699], [4.958, 2.219, 6.435], [0.582, 3.504, 8.175], [10.143, 1.483, 4.489], [1.359, 2.311, 0.235], [2.164, 3.797, 3.121], [8.453, 6.213, 1.662], [2.88, 8.964, 7.738], [2.228, 4.731, 9.733], [5.882, 3.785, 3.287], [6.693, 5.71, 4.806], [6.102, 6.591, 2.529], [3.611, 1.422, 1.171], [7.938, 5.124, 7.062], [2.087, 0.565, 5.936], [6.125, 5.697, 8.963], [0.518, 0.098, 7.954], [1.277, 6.141, 3.961], [8.828, 1.986, 10.093], [6.459, 0.848, 10.172], [0.317, 7.346, 0.469], [2.516, 6.205, 1.815], [7.145, 2.18, 7.993], [4.516, 3.647, 8.567], [8.704, 9.275, 6.005], [7.718, 1.002, 2.546], [3.637, 9.196, 2.491], [8.638, 3.252, 3.309], [6.393, 0.041, 6.601], [4.946, 1.355, 3.409], [0.569, 9.123, 4.365], [4.504, 5.047, 0.593], [1.317, 5.634, 6.574], [2.682, 3.345, 6.537], [8.641, 6.478, 9.228], [10.029, 4.568, 0.373], [2.267, 0.928, 3.423], [7.743, 9.359, 8.659]], "Si": [[6.581, 1.672, 6.567], [0.97, 3.756, 9.716], [6.47, 9.438, 9.912], [7.425, 6.199, 8.201], [2.555, 5.361, 3.249], [3.105, 5.822, 0.335], [0.353, 5.671, 5.22], [9.258, 8.425, 4.728], [8.349, 9.746, 2.164], [1.155, 4.017, 6.763], [2.597, 1.122, 10.125], [1.202, 0.462, 4.594], [7.733, 6.24, 5.867], [3.805, 2.613, 7.575], [2.051, 0.144, 7.532], [7.437, 9.081, 7.047], [5.647, 5.411, 3.589], [3.439, 8.701, 9.284], [7.451, 7.416, 2.165], [3.767, 0.568, 2.589], [9.09, 2.77, 4.808], [5.452, 4.411, 9.65], [7.31, 2.094, 9.612], [9.457, 6.138, 0.403]], "Y": [[1.632, 8.524, 1.958], [9.8, 2.08, 1.826], [3.848, 3.093, 4.318], [9.89, 9.366, 9.659]]}}, "run_times": ["a learned potential's quench at 7 K/ps in LAMMPS, 4 melts to a run, 4 runs (398 to 400 atoms): 3,445 to 3,660 s each on 4 vCPUs (AMD EPYC).", "a learned potential's quench of 6 small cells in LAMMPS (81 atoms): 217 s on 4 vCPUs (AMD EPYC).", "r²SCAN relaxation, 6 runs (79 to 81 atoms): 29 to 71 s each on 16 vCPUs (AMD EPYC, Intel Xeon).", "r²SCAN single point, 6 runs (79 to 81 atoms): 8 to 22 s each on 16 vCPUs (Intel Xeon).", "HSE06 single point, 6 runs (79 to 81 atoms): 18 to 35 s each on 16 vCPUs (Intel Xeon)."]}